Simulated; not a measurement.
{"formula": "PbCeI6", "space_group": "C2/c", "property": "orbital make-up of the electronic states", "method": {"name": "r²SCAN+rVV10, with Löwdin's projections of the states", "program": "our DFT code", "known_error": "In our tests on 61 crystals, our DFT code and VASP agreed within 0.05 eV on a centre and 1 point on a share nine times in ten, but another choice of orbitals often changes a share by 10 to 60% of itself, and typically moves a centre by 0.1 eV, or by 0.3 for an early metal's d and 0.7 for a metal's p."}, "notes": ["Our DFT code projects the states on free atoms' orbitals, made orthogonal by Löwdin's method, and our own script averages over energy, so counts and shares are approximate.", "A shell's centre is the mean energy of the middle 80% of its filled states, over all its element's atoms, and its marks are the means around their 10% and 90% points. Its count includes its share of the bonds, so a formally empty shell has one too.", "Energies are from the valence-band top, and states are counted down to −12 eV, or −17 for Pb 6s, Pb 6p, Ce 5d and I 5p. A shell may have gaps between its marks, so its centre is a mean and needn't be a level. Weight in a distant band can pull a mark far out, and the centre too.", "The shares of the highest filled and the lowest empty state are means over any states that are degenerate with them. Those within 0.3 eV can differ, since a flatter band nearby can outweigh that state.", "The rest of the states lies in shells that aren't named, such as most elements' outer s, or in no orbital, as between the atoms. Most metals' empty p shells aren't projected on, so their neighbours' counts and shares take in part of that weight.", "The d shell of Ce is wide enough to take in part of the neighbours' states, so its weight in the filled states can be too high.", "These states are calculated without spin–orbit coupling, which would split Ce 4f, I 5p and Pb 6p.", "The remaining notes are on the crystal's structure and ground state.", "r²SCAN leaves the 4f electron of trivalent Ce at the Fermi level, which can make an insulator a metal. A partly filled 4f shell has several states in r²SCAN, and a calculation can end in one that is up to 0.1 eV per atom above the lowest."], "caution": "The crystal's structure or ground state is in some doubt; see the notes after the results.", "values": {"filled_shells": {"Pb 6s": {"electrons_per_atom": 2.0, "centre_eV": -6.69, "lower_mark_eV": -8.5, "upper_mark_eV": -0.9}, "Pb 6p": {"electrons_per_atom": 1.6, "centre_eV": null, "lower_mark_eV": null, "upper_mark_eV": -1.4}, "Ce 5d": {"electrons_per_atom": 2.1, "centre_eV": null, "lower_mark_eV": null, "upper_mark_eV": -0.9}, "Ce 4f": {"electrons_per_atom": 1.1, "centre_eV": -0.75, "lower_mark_eV": -1.4, "upper_mark_eV": -0.2}, "I 5p": {"electrons_per_atom": 5.2, "centre_eV": -1.37, "lower_mark_eV": -2.5, "upper_mark_eV": -0.4}}, "shares_within_0.3_eV_of_the_valence_band_top_percent": {"I 5p": 80, "Pb 6s": 9, "Ce 4f": 8, "Ce 5d": 2, "the rest": 1}, "shares_within_0.3_eV_of_the_conduction_band_bottom_percent": {"Ce 4f": 94, "I 5p": 5}, "shares_of_the_highest_filled_state_percent": {"I 5p": 74, "Ce 4f": 12, "Pb 6s": 11, "Ce 5d": 2, "the rest": 1}, "shares_of_the_lowest_empty_state_percent": {"Ce 4f": 100}}, "structure": {"cell": {"a": 7.726, "b": 13.313, "c": 14.072, "beta": 100.55}, "sites": [["Pb", "4e", 0, 0.0821, 0.25], ["Ce", "4e", 0, 0.4159, 0.25], ["I", "8f", 0.1221, 0.2585, 0.1216], ["I", "8f", 0.1113, 0.4213, 0.6243], ["I", "8f", 0.1396, 0.0874, 0.6209]], "relaxed_in": "r²SCAN+rVV10", "starting_structure": "a guess, made by putting other elements into another crystal's structure, and relaxing or resizing it with learned potentials"}, "ground_state": {"method": "r²SCAN+rVV10", "program": "our DFT code", "energy_above_hull_meV_per_atom": 37, "magnetic_order": "none"}, "notes_on_the_results": {"notes": ["Part of Pb 6p lies far down, among the s bands, which pull its lower mark down to −11.1 eV, and can pull its centre too, which comes out at −3.16 eV, so neither is given as a value.", "Part of Ce 5d lies far down, among the s bands, which pull its lower mark down to −10.6 eV, and can pull its centre too, which comes out at −2.67 eV, so neither is given as a value.", "The remaining notes are on the crystal's structure and ground state.", "Spin–orbit coupling narrows the gap in r²SCAN+rVV10 little, if at all. In our tests on such compounds of Pb, Bi or Po, that gap was typically 20 to 30% narrower than HSE06's, which may itself be too wide.", "Its Ce comes out tetravalent, with no moment, which is doubtful in a compound without N, O, F or Cl: in our tests Ce was trivalent in all 30 such compounds that had a gap and a measured structure, though most of their formulas ask for that. So the real crystal, if it exists, may have moments on Ce, and then a narrower gap or none, whatever the method's usual error."]}, "run_times": {"this_property": ["Our DFT code, r²SCAN+rVV10 single point with density of states (16 atoms, 75 k-points, 324-point k-mesh for the density of states): 3.8 min on 16 vCPUs (Intel Xeon)."]}}